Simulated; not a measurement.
{"title": "Ni dissolved in tetragonal W₂N", "series": ["Guests in tetragonal W₂N, between the sites", "Guests in tetragonal W₂N, on the N site", "Guests in tetragonal W₂N, on the W site", "Ni in conducting nitrides, between the sites", "Ni in conducting nitrides, on a metal's site", "Ni in conducting nitrides, on a non-metal's site"], "method": "Plane-wave PAW DFT in our DFT code, in a neutral periodic cell of the ideal crystal, of fixed size, at 0 K, with no zero-point energy or spin–orbit coupling. The learned potential PET-MAD-S 1.6 proposed starting structures, and gives none of the values. r²SCAN relaxed them with quicker settings: a 2×2×2 k-mesh, a smearing of 0.2 eV, coarser grids, larger cores for a host's late metals, and plane waves that fade out around 390 eV. r²SCAN's energies are single points at those structures, on a 6×6×6 mesh (interpolated from a coarser one) with that cutoff at 510 eV and a search for lower electronic and magnetic states, and are extrapolated from a smearing of 0.1 eV to none. PBEsol, RPBE and optB86b-vdW gave single points on the coarse mesh, with spin only where r²SCAN has moments and with those structures stretched to each one's own lattice, and take r²SCAN's correction for the mesh.", "definitions": "A solution energy is that of putting one guest atom in the crystal, and is positive where that costs energy. The guest comes from face-centred cubic Ni, whose atoms' moments, in μB, are 0.7 in r²SCAN, 0.6 in PBEsol, 0.7 in RPBE and 0.6 in optB86b-vdW. A removed host atom joins its own pure element (body-centred cubic W; N₂ gas), so energies for different sites aren't for one equilibrium. A relaxation volume is by how much the defect would swell the crystal at a fixed shape (which the bulk modulus also assumes), from the cell's pressure. The strain energy is roughly what that swelling would take off the solution energy, and hasn't been taken off.", "known_errors": "These solution energies haven't been checked against measurements. In tests, a final mesh 1.6 times as dense moved 9 solution energies by 0.03 eV on average (0.9% of their size, and 0.06 eV at most). Cells of twice the size moved 15 solution energies by 0.05 eV on average (1.4% of their size, and 0.19 eV at most). VASP in our DFT code's place moved 9 solution energies by 0.01 eV on average (0.3% of their size, and 0.03 eV at most).", "doubts": ["Some of these results are doubtful; see the notes after them."], "host": {"name": "tetragonal W₂N", "structure": "β-Mo₂N type, which is rock salt with ordered vacancies on half the nitrogen sites", "space_group": "I4_1/amd (141)", "r²SCAN lattice constants, Å": [4.288, 4.288, 7.86], "r²SCAN bulk modulus, GPa": 364, "supercell": "96 sites, at least 11.63 Å from their images", "formation energy, eV per atom": {"r²SCAN": -0.11, "PBEsol": -0.22, "RPBE": 0.06, "optB86b-vdW": -0.2}, "r²SCAN mean Bader charges, e": {"W": 0.84, "N": -1.68}}, "sites": {"on the W site": {"solution energy, eV": {"against pure W": {"r²SCAN": 0.16, "PBEsol": 0.19, "RPBE": -0.06, "optB86b-vdW": 0.14}}, "agreement": "r²SCAN, PBEsol, RPBE and optB86b-vdW put it from -0.06 to 0.19 eV, a spread of 156% of r²SCAN's value, and differ on its sign.", "in r²SCAN": {"guest's nearest atoms' distances, Å": {"N": [2.19, 2.31, 2.72], "W": [2.54, 2.54, 2.6, 2.64]}, "guest's Bader charge, e": -0.04, "guest's Bader volume, Å³": 11.7, "guest's moment, μB": 0.0, "relaxation volume, Å³": -0.8, "those distances in the perfect crystal, Å": {"N": [2.11, 2.15, 2.15], "W": [2.72, 2.72]}, "guest's distance from the site, Å": 0.58, "largest move of a host atom, Å": 0.14, "strain energy of the fixed cell, eV": 0.0, "atoms around the guest (x y z from it, Å)": "N 0.00 -2.07 -0.70; N 0.00 2.19 -0.72; W 2.28 0.05 1.13; W -2.28 0.05 1.13; W 0.00 -2.20 1.40; W 0.00 2.25 1.37; N 0.00 0.04 -2.72; W 0.00 0.06 3.04; W 2.10 -2.12 -0.88; W -2.11 -2.13 -0.88; W 2.11 2.22 -0.88; W -2.12 2.22 -0.88; N 2.13 -2.08 1.23; N -2.14 -2.08 1.23; W 2.09 0.04 -2.53; N 2.14 2.18 1.22; W -2.10 0.04 -2.53; N -2.14 2.18 1.22; W 0.00 -2.06 -2.79"}}, "on the N site": {"solution energy, eV": {"against pure N": {"r²SCAN": 4.01, "PBEsol": 3.99, "RPBE": 3.16, "optB86b-vdW": 3.92}}, "agreement": "r²SCAN, PBEsol, RPBE and optB86b-vdW put it from 3.16 to 4.01 eV, a spread of 21% of r²SCAN's value.", "in r²SCAN": {"guest's nearest atoms' distances, Å": {"W": [2.17, 2.22, 2.32, 2.32, 2.46, 2.55]}, "guest's Bader charge, e": -0.91, "guest's Bader volume, Å³": 11.3, "guest's moment, μB": 0.0, "relaxation volume, Å³": 10.4, "those distances in the perfect crystal, Å": {"W": [2.11, 2.11, 2.15, 2.15, 2.15, 2.15]}, "guest's distance from the site, Å": 0.48, "largest move of a host atom, Å": 0.48, "strain energy of the fixed cell, eV": 0.11, "atoms around the guest (x y z from it, Å)": "W -2.13 0.01 -0.41; W 0.55 0.01 2.16; W 0.49 -2.23 -0.36; W 0.49 2.24 -0.36; W 0.43 0.01 -2.42; W 2.54 0.01 -0.21; N 0.42 -2.13 1.80; N 0.42 2.15 1.80; N -1.72 0.01 -2.43; W -1.69 -2.01 1.46; W -1.70 2.03 1.47; W -1.70 -2.12 -2.09; W -1.70 2.14 -2.09; N 2.55 0.01 -2.32"}}, "added, as an interstitial": {"solution energy, eV": {"r²SCAN": 3.27, "PBEsol": 2.89, "RPBE": 2.89, "optB86b-vdW": 2.84}, "agreement": "r²SCAN, PBEsol, RPBE and optB86b-vdW put it from 2.84 to 3.27 eV, a spread of 13% of r²SCAN's value.", "in r²SCAN": {"form": "The guest lies off the sites, 1.83 Å from the nearest.", "guest's nearest atoms' distances, Å": {"W": [2.21, 2.21, 2.32, 2.32, 2.43, 2.43]}, "guest's Bader charge, e": -0.88, "guest's Bader volume, Å³": 11.5, "guest's moment, μB": 0.0, "relaxation volume, Å³": 15.3, "atoms around the guest (x y z from it, Å)": "W -0.31 -0.11 -2.18; W -0.11 -0.31 2.18; W 2.32 -0.09 -0.10; W -0.09 2.32 0.10; W -0.09 -2.42 0.16; W -2.42 -0.09 -0.16; N 2.03 -0.10 2.03; N -0.10 2.03 -2.04; N 2.04 2.04 0.00; N -0.09 -2.22 -1.98; N -2.22 -0.09 1.98; N 2.04 -2.20 -0.02; N -2.20 2.04 0.02; N -2.20 -2.20 0.00", "strain energy of the fixed cell, eV": 0.23}}}, "notes_on_the_results": {"doubts": ["In r²SCAN this ideal crystal would gain by forming vacancies at any chemical potentials, so a real one probably differs from it, and nothing is given for an equilibrium.", "With the quicker settings r²SCAN also found a structure 0.45 eV under the lowest interstitial, in which the defect has come apart or disordered the host. It isn't counted."]}, "run_times": ["r²SCAN relaxation of the perfect supercell, in our DFT code (96 atoms): 58 s on 16 vCPUs (AMD EPYC).", "r²SCAN single points at the full cutoff, on the fine mesh with a search for lower electronic states, and on the coarse mesh, in our DFT code, 7 runs (96 to 97 atoms): 834 to 1,923 s each on 16 vCPUs (AMD EPYC, Intel Xeon).", "single points in PBEsol, RPBE, optB86b-vdW, in our DFT code, 4 runs (96 to 97 atoms): 110 to 743 s each on 8 vCPUs (AMD EPYC).", "relaxations of a reference crystal or molecule in each functional, in our DFT code, 8 runs (1 to 6 atoms): 7 to 37 s each on 8 vCPUs (AMD EPYC).", "a search for single sites' forms with the learned potential PET-MAD-S 1.6, which only proposes structures, 2 runs (96 atoms): 103 to 104 s each on 4 vCPUs (AMD EPYC, Intel Xeon).", "r²SCAN relaxations of one site, in our DFT code, 2 runs (96 atoms): 185 to 247 s each on 8 vCPUs (AMD EPYC).", "a search for forms and paths with the learned potential PET-MAD-S 1.6, which only proposes structures, 2 runs (97 atoms): 2,600 to 3,454 s each on 8 vCPUs (AMD EPYC).", "a stretch of the search for the lowest path, which is many r²SCAN relaxations and elastic bands, in our DFT code, 3 runs (97 atoms): 869 to 3,245 s each on 16 vCPUs (AMD EPYC).", "single points in HSE06, in our DFT code (97 atoms): 44 s on one H200."]}